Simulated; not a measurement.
{"step": "Al(CH3CH(CH2)CH3)2* → Al(CH3CH(CH2)CH3)* + CH3CH(CH2)CH3*", "abbreviations": {"CH3CH(CH2)CH3": "isobutyl, C4H9"}, "face": "RhAl(110)", "method": "r²SCAN+rVV10 single points in two plane-wave PAW programs, our DFT code and VASP 6.6.1 (at 600 eV, mostly on its GW or hard potentials, with real-space projectors and from a rough start in RPBE), on a saddle and the minima on its two sides, as rev-vdW-DF2 made them from a learned potential's path. They share the slab of 64 atoms, the k-mesh and the smearing. Both values are without spin, so that they can be compared. rev-vdW-DF2 found no moment at the saddle, though r²SCAN may have a lower, magnetic state. The minima needn't be the lowest states of the reactants and products, and a star marks what is adsorbed. This tests the programs, and says nothing of the functional's own error.", "bonded": {"before": "Al to 1 Al and 2 Rh", "top": "Al to 2 Al and 2 Rh; C to 1 Al", "after": "Al to 2 Al and 2 Rh; C to 1 Al and 1 Rh"}, "top_above_the_minimum_before_it_eV": {"our DFT code": 0.114, "VASP": 0.109, "difference": "0.005 eV, 4.5% of their mean size"}, "top_above_the_minimum_after_it_eV": {"our DFT code": 0.196, "VASP": 0.196, "difference": "0.000 eV, 0.0% of their mean size"}, "run_times": ["r²SCAN+rVV10 single point on a slab in our DFT code, with a search for lower electronic states, 3 runs (91 atoms): 100 to 344 s each on 16 vCPUs (AMD EPYC, Intel Xeon)."]}